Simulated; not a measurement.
{"material": "P6₃/mmc MnTe(10-12) on Immm CsO(011)", "family": "junctions of semiconductors and insulators", "design": {"substrate": "CsO", "film": "MnTe", "fit": 1}, "method": "One abrupt interface between two stoichiometric slabs in vacuum, at 0 K, with the film strained to the substrate. Indices are on the axes of each space group's standard setting. Each crystal was relaxed beforehand in r²SCAN+rVV10 in VASP. The learned potential PET-MAD ranked its faces and endings, and with D3 chose the arrangement, and but for magnetic metals and some other magnets set the film's thinning and inner displacements and each slab's far face, which DFT holds as they are. r²SCAN+rVV10 in our DFT code (PAW, 480 eV, dipole correction) relaxed up to 6 Å on each side of the interface, and the same atoms of each slab alone, for up to three pairs of endings. The values are those of the pair with the highest work of separation less the cost of its two cuts, which is the potential's less what the bare slabs gain in DFT. Band edges are those of the unstrained bulk crystals in HSE06, plus any spin–orbit shift from r²SCAN in VASP, lined up by the atoms' potentials in each slab's middle, and followed to the interface along any field there.", "check_against_measurements": {"summary": "The valence offsets were compared with published measurements on 103 pairs, whatever face was measured, and the conduction offsets on 40, many of them derived from measured gaps. They were 0.91 and 0.93 eV off (root mean square). Half of the valence offsets were within 0.38 eV, but 19 missed by over 1 eV, and the worst by 3.9 eV. Sorted afterwards, those with a face that is said to be made neutral by a partly filled plane, or with a warning of a field, did no better than predicting no change, and those with a gap of over 6 eV were about 1.2 eV off. The work and the dipole are unchecked. About a fifth of the library was added after this comparison: most of its magnets, ordered alloys and semimetals, every crystal of over 24 atoms, and those with Pr, Nd or a noble gas.", "properties": {"valence offset": {"bar": "missed, with a mean error in a change of 0.92 eV, against a bar of 0.35 and 1.76 for predicting no change", "least_change_taken_as_resolved": "0.95 eV"}, "conduction offset": {"bar": "missed, with a mean error in a change of 0.70 eV, against a bar of 0.35 and 1.42 for predicting no change", "least_change_taken_as_resolved": "0.95 eV"}}}, "known_limit": "Our DFT code often warns that a k-mesh, which is shifted off Γ, lacks the crystal's symmetry. For 107 bulk crystals with that warning, the HSE06 gaps were within 0.1 eV of VASP's. Its effect on the slabs is untested.", "warnings": ["HSE06 can miss a magnet's gap by over 1 eV. It makes those of iron(III)'s and chromium(III)'s oxides too wide, and those of manganese(II)'s compounds too narrow.", "Nothing tests how far the two crystals would react in time, or whether this interface could be grown. Other faces, endings or oxygen contents can give very different values."], "caution": "Some of these results are doubtful; see the notes after them.", "substrate": {"formula": "CsO", "space_group": "Immm", "lattice_lengths_A": [4.281, 6.384, 7.485], "face": "(011)", "cells_in_the_ending": 1, "outer_planes_before_relaxing": "Cs, O at 0.6 Å, O at 1.8 Å, Cs at 2.4 Å", "on_the_relaxed_bare_face": "each element's outermost atom lies at a depth of 0.0 Å for Cs and 0.7 Å for O", "hse06_gap_eV": 3.23, "r2scan_rvv10_gap_without_spin_orbit_coupling_eV": 2.08, "spin_orbit_coupling_included": true, "bare_ionisation_energy_eV": 2.46, "bare_electron_affinity_eV": -0.76}, "film": {"formula": "MnTe", "space_group": "P6_3/mmc", "lattice_lengths_A": [4.113, 4.113, 6.571], "face": "(10-12)", "cells_in_the_ending": 1, "outer_planes_before_relaxing": "Te, Mn₂ at 0.4 Å, Te at 0.8 Å, Te at 2.4 Å", "on_the_relaxed_bare_face": "each element's outermost atom lies at a depth of 0.0 Å for Te and 0.6 Å for Mn", "space_group_note": "The group is that without the spins. The cell was relaxed in a magnetic order of lower symmetry.", "note": "The lattice lengths are the unstrained crystal's, and the bare levels the strained film's.", "hse06_gap_eV": 1.07, "r2scan_rvv10_gap_without_spin_orbit_coupling_eV": 0.75, "spin_orbit_coupling_included": true, "bare_ionisation_energy_eV": 4.66, "bare_electron_affinity_eV": 3.6}, "fit": "1 cell of MnTe(10-12) on 2 of CsO(011), with [1-210] along [100], in 42.1 Å² and 72 atoms; the film is strained by +4.1% and +1.5% in the plane and −2.0% along its normal", "values": {"valence_offset_eV": -0.09, "conduction_offset_eV": -2.25, "work_of_separation_J_per_m2": 0.31, "shortest_distance_across_A": 3.92, "interface_dipole_eV": 2.11, "alignment": "between types I and II, as the two valence edges are nearly level"}, "standard_errors": {}, "definitions": {"valence_offset_eV": "The film's valence edge less the substrate's.", "conduction_offset_eV": "The film's conduction edge less the substrate's.", "work_of_separation_J_per_m2": "The energy to part the interface into two relaxed slabs, with the film still strained.", "shortest_distance_across_A": "The shortest distance between an atom of the substrate and one of the film.", "interface_dipole_eV": "How far joining raises the film's levels against the substrate's, from where a common vacuum level puts them."}, "search": ["the learned potential PET-MAD, with D3's dispersion, relaxed 32 placings, and has a work of separation of 0.43 J/m² for this one", "CsO ends, before relaxing and in one cell of its face, in Cs, O at 0.6 Å, O at 1.8 Å, Cs at 2.4 Å", "MnTe ends, before relaxing and in one cell of its face, in Te, Mn₂ at 0.4 Å, Te at 0.8 Å, Te at 2.4 Å", "the potential has no spin, and was given Mg in place of Mn"], "other_endings": [], "bonding": "shortest distance across 3.92 Å (Te–Cs, the film's atom first); contacts within 1.17 times their covalent radii and 0.7 Å of both atoms' shortest: Te–Cs 7.1 per nm² at 3.92–4.07 Å", "magnetism": ["bulk MnTe is antiferromagnetic, with 4.3 µB on Mn, which came lowest from 6 collinear starts in VASP's r²SCAN before it was relaxed, by 33 meV for each magnetic atom; longer and non-collinear orders weren't tried, and the real crystal's may differ", "in our DFT code's spheres, which differ from VASP's, its magnetic atoms nearest the interface have 4.3 to 4.4 µB on Mn, against 4.4 µB on Mn at the bare face; inside the slab they have 4.4 µB on Mn", "MnTe's cells are counted as magnetic ones, and its slab's moments needn't cancel", "MnTe's spin–orbit shifts are for one arbitrary direction of its spins", "with spins started as in the bulk, the joined cell has 0.1 µB, and its parts 0.0"], "moments_of_the_structures_atoms_bohr_magnetons": [0.0, 0.0, 0.0, 0.0, -0.0, 0.0, 0.0, 0.0, -0.0, 0.0, 0.01, 0.0, 0.0, 0.04, 0.04, -0.0, 0.0, 0.0, 0.0, 0.0, -0.0, 0.0, 0.0, 0.0, -0.0, 0.0, 0.01, 0.0, 0.0, 0.04, 0.04, 0.0, -0.02, 4.44, -4.49, -0.01, 0.01, 4.47, -4.46, -0.01, 0.0, 4.41, -4.39, 0.0, 0.0, 4.4, -4.37, -0.0, 0.0, 4.39, -4.37, 0.0, -0.0, 4.39, -4.37, 0.0, -0.0, 4.39, -4.38, 0.0, -0.0, 4.36, -4.37, 0.0, -0.01, 4.42, -4.39, 0.01, -0.01, 4.32, -4.43, -0.02], "structure": {"cell_A": [[4.281, 0.0, 0.0], [0.0, 9.837, 0.0], [0.0, 0.0, 57.6]], "symbols": "Cs O O Cs Cs O O Cs Cs O O Cs Cs O O Cs Cs O O Cs Cs O O Cs Cs O O Cs Cs O O Cs Te Mn Mn Te Te Mn Mn Te Te Mn Mn Te Te Mn Mn Te Te Mn Mn Te Te Mn Mn Te Te Mn Mn Te Te Mn Mn Te Te Mn Mn Te Te Mn Mn Te", "substrate_atoms": 32, "positions_from_the_learned_potential_A": [[4.26, 1.58, 7.28], [4.26, 4.65, 8.0], [2.12, 0.74, 9.12], [2.13, 3.76, 9.76], [2.14, 0.9, 12.22], [2.14, 3.91, 12.86], [2.14, 4.89, 14.0], [0.0, 2.98, 14.64], [0.0, 0.12, 17.08], [0.0, 3.13, 17.71], [4.28, 4.11, 18.86], [2.14, 2.21, 19.5], [0.01, 4.27, 22.01], [2.15, 2.34, 22.56], [2.16, 3.33, 23.67], [0.01, 1.47, 24.48], [2.12, 6.5, 7.28], [2.12, 9.57, 8.0], [4.26, 5.66, 9.12], [4.27, 8.68, 9.76], [4.28, 5.82, 12.22], [0.0, 8.83, 12.86], [4.28, 9.81, 14.0], [2.14, 7.9, 14.64], [2.14, 5.04, 17.08], [2.14, 8.05, 17.71], [2.14, 9.03, 18.86], [0.0, 7.12, 19.5], [2.16, 9.2, 21.99], [0.02, 7.26, 22.52], [0.03, 8.25, 23.63], [2.17, 6.45, 24.47], [0.01, 9.57, 50.32], [0.01, 6.75, 49.53], [2.14, 1.53, 49.74], [0.01, 3.89, 49.6], [2.15, 7.11, 47.74], [2.15, 4.17, 47.47], [0.01, 9.25, 47.42], [2.15, 1.34, 46.9], [0.01, 4.53, 45.27], [0.01, 1.62, 44.87], [2.15, 6.54, 44.87], [0.01, 8.54, 44.47], [2.15, 1.87, 42.91], [2.15, 8.8, 42.5], [0.01, 3.88, 42.5], [2.15, 5.89, 42.1], [0.01, 9.05, 40.54], [0.01, 6.14, 40.14], [2.15, 1.22, 40.14], [0.01, 3.23, 39.73], [2.15, 6.39, 38.17], [2.15, 3.48, 37.77], [0.01, 8.4, 37.77], [2.15, 0.57, 37.37], [0.01, 3.73, 35.81], [0.01, 0.83, 35.41], [2.15, 5.74, 35.4], [0.01, 7.75, 35.0], [2.15, 1.08, 33.44], [2.15, 8.01, 33.04], [0.01, 3.09, 33.04], [2.15, 5.13, 32.49], [0.01, 8.32, 30.96], [0.01, 5.46, 30.44], [2.15, 0.42, 30.52], [0.01, 2.53, 30.12], [2.15, 5.75, 28.24], [2.15, 2.89, 28.35], [0.01, 8.09, 28.16], [2.15, 0.06, 27.5]], "relaxed_positions_A": [[4.26, 1.58, 7.28], [4.26, 4.65, 8.0], [2.12, 0.74, 9.12], [2.13, 3.76, 9.76], [2.14, 0.9, 12.22], [2.14, 3.91, 12.86], [2.14, 4.89, 14.0], [0.0, 2.98, 14.64], [0.0, 0.12, 17.08], [0.0, 3.13, 17.71], [4.28, 4.11, 18.86], [2.14, 2.21, 19.5], [0.01, 4.26, 21.98], [2.15, 2.33, 22.61], [2.15, 3.35, 23.67], [0.01, 1.45, 24.49], [2.12, 6.5, 7.28], [2.12, 9.57, 8.0], [4.26, 5.66, 9.12], [4.27, 8.68, 9.76], [4.28, 5.82, 12.22], [0.0, 8.83, 12.86], [4.28, 9.81, 14.0], [2.14, 7.9, 14.64], [2.14, 5.04, 17.08], [2.14, 8.05, 17.71], [2.14, 9.03, 18.86], [0.0, 7.12, 19.5], [2.16, 9.2, 21.96], [0.02, 7.25, 22.58], [0.02, 8.28, 23.64], [2.16, 6.43, 24.46], [0.01, 9.65, 50.14], [0.01, 6.82, 49.35], [2.15, 1.61, 49.55], [0.01, 3.97, 49.42], [2.15, 7.18, 47.55], [2.15, 4.25, 47.28], [0.01, 9.32, 47.23], [2.15, 1.42, 46.71], [0.01, 4.6, 45.08], [0.01, 1.69, 44.68], [2.15, 6.61, 44.68], [0.01, 8.62, 44.28], [2.15, 1.95, 42.72], [2.15, 8.87, 42.32], [0.01, 3.96, 42.31], [2.15, 5.96, 41.91], [0.01, 9.13, 40.35], [0.01, 6.22, 39.95], [2.15, 1.3, 39.95], [0.01, 3.31, 39.55], [2.15, 6.47, 37.99], [2.15, 3.56, 37.58], [0.01, 8.48, 37.58], [2.15, 0.65, 37.18], [0.01, 3.81, 35.62], [0.01, 0.9, 35.22], [2.15, 5.82, 35.22], [0.01, 7.83, 34.82], [2.15, 1.15, 33.26], [2.15, 8.08, 32.85], [0.01, 3.16, 32.85], [2.15, 5.18, 32.42], [0.01, 8.33, 30.93], [0.01, 5.49, 30.35], [2.15, 0.43, 30.45], [0.01, 2.53, 30.1], [2.15, 5.69, 28.31], [2.15, 2.84, 28.42], [0.01, 8.02, 28.2], [2.15, 0.02, 27.63]], "largest_force_eV_per_A": 0.045}, "notes_on_the_results": {"warnings": ["The joined cell has next to no gap in r²SCAN, so the offsets depend on how the states there are filled."]}, "run_times": ["structure search with the learned potential PET-MAD and D3 (72 atoms): 203 s on 16 vCPUs (AMD EPYC).", "r²SCAN+rVV10 potentials and edges of a bulk crystal in our DFT code, 2 runs (4 atoms): 6 to 12 s each on 16 vCPUs (AMD EPYC).", "HSE06 band edges of a bulk crystal in our DFT code, 2 runs (4 atoms): 8 to 14 s each on 16 vCPUs (AMD EPYC).", "r²SCAN+rVV10 relaxation of a slab in our DFT code, 3 runs (32 to 72 atoms): 27 to 1,242 s each on 16 vCPUs (AMD EPYC, Intel Xeon).", "r²SCAN+rVV10 single point of a slab in our DFT code, 3 runs (32 to 72 atoms): 15 to 426 s each on 16 vCPUs (AMD EPYC, Intel Xeon)."]}